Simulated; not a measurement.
{"formula": "Zr3Mn3Ge2Si", "space_group": "P-62m", "property": "magnetic ground state among collinear orders", "method": {"name": "r²SCAN", "program": "dft", "known_error": "On metals of V to Ni other than oxides and halides in our tests, it told rightly whether a magnet has a net moment or is an antiferromagnet in 82 of 96, made strong magnets' net moments 14% too large on average, and gave moments to 13 of 22 that have no magnetic order. Its competing phases and elements may have used any of our builds. Put on one zero, their energies agreed within 0.13 meV per atom in nine of ten, but about one magnetic run in fifty ended in another state."}, "notes": ["The moments are spins alone, and a site's is that within a sphere whose radius is about 0.4 of its atom's shortest bond.", "The polarisation is averaged over about 0.1 eV.", "Moments that are too large can reverse the polarisation's sign, as they do in iron.", "In our tests r²SCAN made most magnetic metals' net moments too large, a few by over half. A weak moment can be several times too large, and even a large one may not be real.", "r²SCAN's large moments on Mn made several metals' volumes over 5% too large in our tests."], "caution": "Some of these results are doubtful; see the notes after them.", "values": {"magnetic_order": "ferromagnetic", "kind_of_order_is_decided_in_this_method": true, "net_moment_μB_per_formula_unit": 8.16, "magnetisation_T": 0.63, "site_moments_μB": {"Zr": -0.36, "Mn": 3.32, "Si": -0.1}, "spin_polarisation_at_fermi_level_percent": 42, "list_of_orders": [{"order": "parallel spins", "energy_meV_per_magnetic_atom": 0}, {"order": "spins opposed in none of the Mn–Mn pairs at 2.79 Å, none at 3.81 Å and 2/3 at 4.57 Å", "energy_meV_per_magnetic_atom": 91}, {"order": "spins opposed in none of the Mn–Mn pairs at 2.79 Å, half at 3.81 Å and none at 4.57 Å", "energy_meV_per_magnetic_atom": 96}, {"order": "spins opposed in none of the Mn–Mn pairs at 2.79 Å, all at 3.81 Å and 2/3 at 4.57 Å", "energy_meV_per_magnetic_atom": 142}]}, "structure": {"cell": {"a": 6.766, "c": 3.806}, "sites": [["Zr", "3f", 0.4107, 0, 0], ["Mn", "3g", 0.762, 0, 0.5], ["Ge", "2d", "1/3", "2/3", 0.5], ["Si", "1a", 0, 0, 0]], "relaxed_in": "r²SCAN", "starting_structure": "a guess, made by putting other elements into another crystal's structure, and relaxing or resizing it with learned potentials"}, "ground_state": {"method": "r²SCAN", "program": "dft", "energy_above_hull_meV_per_atom": 0}, "notes_on_the_results": {"notes": ["By their coarse meshes of k-points, the list's energies can be several meV off.", "The opposed moments on Zr are too small to count in the order's name, and over 0.5 μB they would make it ferrimagnetic.", "This is the lowest state found from 11 collinear starts. The list's distances and energies, per Mn, are from rougher runs with fewer k-points, on the structure relaxed from parallel spins. With the two compared states relaxed and with the full k-points, the best other state lies 87 meV per Mn higher. The list leaves out further states, from +156 up."]}}